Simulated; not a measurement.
{"formula": "Ba2Zr3O8", "space_group": "C2/m", "property": "effective masses", "method": {"name": "r²SCAN without spin–orbit coupling or phonons, as the bare bands' conductivity masses, averaged over each edge's carriers at 300 K", "program": "The DFT code and BoltzTraP2 26.3.1", "known_error": "We have no test on bands as narrow as its holes', whose masses depend strongly on the functional, and whose real carriers often hop as small polarons, while in our tests the electrons' masses of 12 semiconductors were 8% off HSE06's."}, "notes": ["A carrier's mass is the harmonic mean over directions.", "The distance to the next band is the least at one k-point, among the states within 0.1 eV of the edge.", "Coordinates of k are in the reciprocal axes of the conventional cell.", "The remaining notes are on the crystal's structure and ground state.", "The gap in r²SCAN is typically 20 to 30% too narrow, by our tests."], "structure": {"cell": {"a": 12.541, "b": 6.629, "c": 5.563, "beta": 110.55}, "sites": [["Ba", "4i", 0.2814, 0, 0.8352], ["Zr", "2a", 0, 0, 0], ["Zr", "4h", 0, 0.2618, 0.5], ["O", "4i", 0.0912, 0, 0.4027], ["O", "4i", 0.3992, 0, 0.5273], ["O", "8j", 0.0957, 0.2146, 0.8858]], "relaxed_in": "r²SCAN", "starting_structure": "a guess, made by putting other elements into a known structure and scaling its cell"}, "values": {"electron_mass_mₑ": 1.6, "electron_masses_by_direction_mₑ": {"at 10° from c": 1.0, "along b": 1.9, "at 10° from the normal to the bc plane": 2.8}, "electron_density_of_states_mass_mₑ": 2.2, "effective_density_of_conduction_states_at_300_K_per_cm3": 8.4e+19, "conduction_bottom_at": "near k = (0, 0.08, 0.5)", "distance_to_the_next_conduction_band_eV": 0.12, "hole_mass_mₑ": 3.5, "hole_masses_by_direction_mₑ": {"at 26° from the normal to the bc plane": 2.3, "along b": 3.0, "at 26° from c": 11}, "hole_density_of_states_mass_mₑ": 8.2, "effective_density_of_valence_states_at_300_K_per_cm3": 5.9e+20, "valence_top_at": "near k = (0, 0.44, 0)", "distance_to_the_next_valence_band_eV": 0.0}, "ground_state": {"method": "r²SCAN", "program": "dft", "energy_above_hull_meV_per_atom": 91, "magnetic_order": "none"}, "run_times": {"this_property": ["r²SCAN single point with band energies, 5 runs (13 atoms, 48 k-points): from 7 s (bands at 78 k-points) to 13 s (bands at 320 k-points) on 16 vCPUs (AMD EPYC), summing to 49 s.", "r²SCAN single point with band energies (13 atoms, 48 k-points, bands at 2 k-points): 5 s on 4 vCPUs (AMD EPYC).", "BoltzTraP2, band interpolation and Boltzmann transport (13 atoms, 7 bands, 591 irreducible k-points): 6 s on 4 vCPUs (AMD EPYC).", "Together these used 14 vCPU-minutes."]}}